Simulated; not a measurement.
{"reaction": "B(CH3)3 + BH3 → BH(CH3)2 + BH2CH3", "what": "Exchange of ligands in the gas: CH3 on B changes places with H on the B of BH3.", "about": "One reaction of two uncharged molecules in the gas. The first is a precursor for atomic layer or chemical vapour deposition, a fragment of one or the product of its earlier exchanges, and the other a co-reactant, etchant, by-product or radical that it may meet. Such reactions run where doses overlap, and are only analogues of those on a surface. The reaction was listed by rule, so the same pair may react faster in another way, and its molecules may never have been made. Each is taken as a monomer, though some, such as BH3 and many of Al's, dimerise. Formulas show which atoms are joined, and no multiple bonds.", "method": {"program": "PySCF 2.15.1, in Gaussian basis sets with density fitting. Elements beyond Kr have scalar-relativistic core potentials, and lighter ones no relativity.", "search": "The learned potential OrbMol-v2 searched each molecule's shapes, conformers and spins. It sought the path from random guesses with the bonds half made, and by drawing the free molecules together, and followed each saddle down on both sides. Isomers of one complex are taken to interconvert freely.", "structures": "The lowest few forms of each molecule and the lowest path's saddles were relaxed in ωB97X-D3(BJ), in def2-TZVP with def2-SVP on C and H. So were that path's intermediates, and the reactants' complex and the deepest one where the potential binds them by over 34 kJ/mol, in one whole spin. That functional also gave the harmonic vibrations (by finite differences), the dipoles, the Mayer bond orders and the Hirshfeld charges, whose free atoms are spherical, spin-restricted Hartree–Fock ones.", "energies": "Single points on those structures in def2-TZVPD, with no counterpoise correction. ωB97M-V is the main method, and each molecule has the spin that is lowest in it. Open shells are unrestricted, and so is a singlet saddle, pair's complex or molecule with a partly filled d shell, where ωB97X-D3(BJ) finds that lower. Those states were tested for stability only in that functional, from which the others start. The d⁰ molecules of Cr, Ru and Os were tested too, unless a doubt says otherwise, but are taken as open shells only where all four functionals prefer that by 8 kJ/mol or more, since exact exchange favours it. Other singlet molecules are restricted and untested. r²SCAN has no exact exchange, and usually puts barriers too low. Spin–orbit coupling is left out, but for the levels of free O, OH and halogen atoms, which are from separate first-order PBE0 runs in our DFT code.", "CCSD(T)": "On restricted Hartree–Fock orbitals with a frozen core, in def2-TZVPP, plus MP2's change on going to def2-QZVPP. It isn't extrapolated to a complete basis. Transition metals' outer s and p shells, and the d shells of Ga to Br and In to I, are correlated in these valence bases with no counterpoise correction, which overbinds their saddles and complexes (by up to 26 kJ/mol, or 39%, in a few tests in MP2).", "thermal_terms": "Ideal gases at 1 bar, of rigid rotors with unscaled harmonic vibrations, each in one conformer. The entropy of modes under about 100 cm⁻¹ is damped by Grimme's formula. All the methods share these terms.", "rates": "Transition-state theory from the free reactants over each saddle, with Eckart's tunnelling. That is in series with their meeting, as hard spheres 5 Å across, and with the products' parting, by detailed balance with such a meeting (or for a single product, with its falling apart at kT/h). They're forward rates, in the limit of high pressure, with any complex in a steady state. An error of 10 kJ/mol changes one eightfold at 300 °C. The shared entropies' error can be tenfold too, and isn't in the spread."}, "known_errors": ["Against measurements on small molecules, ωB97M-V missed three of our five marks. Its reaction enthalpies are off by 7 kJ/mol on average (8%) in 27 cases with no transition metal, which passed, and by 20 (24%) in 14 with one, which missed. Its 16 rates of abstraction are off threefold on average, which passed. Its 12 other rates are off twentyfold, and their changes between like cases by 106%, which missed. The worst are its only two of transition metals: Ti(NMe2)4 with NH3 is ten million times too slow, for no known reason, and Fe(CO)4 with H2, which changes spin, 20,000 times too fast. Its 20 activation energies are off by 7 kJ/mol (42%), which missed. In that order CCSD(T), which lacks that Ti case, is off by 6%, 16%, elevenfold, eightfold and 21%. Four more cases have no calculated rate. Nearly all the rates are of silanes and germanes, and none is of Mo, W, Ru, Rh or Ir, nor of an exchange between centres, a silylation, an addition to an oxo or a transfer of O.", "In 47 random cases with a rate, most of them small, a separate search from other random starts gave one over ten times higher in 1 (2%), by 300,000 times, and over ten times lower in 2.", "DFT refines only the potential's lowest saddle for a stage, unless that fails. "], "molecules": {"B(CH3)3": {"spin": "singlet", "reacting_bonds": ["B–C 1.58 Å, order 1.19"], "charges_e": ["B +0.20"], "dipole_D": 0.02, "symmetry_number": 6}, "BH3": {"spin": "singlet", "reacting_bonds": ["B–H 1.20 Å, order 0.98"], "charges_e": ["B +0.18"], "dipole_D": 0.0, "symmetry_number": 6}, "BH(CH3)2": {"spin": "singlet", "reacting_bonds": ["B–H 1.21 Å, order 0.98"], "charges_e": ["B +0.19"], "dipole_D": 0.48, "symmetry_number": 2}, "BH2CH3": {"spin": "singlet", "reacting_bonds": ["B–C 1.56 Å, order 1.16"], "charges_e": ["B +0.18"], "dipole_D": 0.71, "symmetry_number": 1}}, "reaction_enthalpy_at_298_K_kJ_mol": {"ωB97M-V": -3.8, "PW6B95-D3(BJ)": -6.6, "PBE0-D3(BJ)": -5.7, "r²SCAN-D4": -5.7, "CCSD(T)": -1.3, "range": "5.3 kJ/mol, of values near zero", "signs": "too near zero to tell"}, "of_which_zero_point_kJ_mol": 3.3, "reaction_entropy_at_298_K_J_mol_K": 29.5, "ωB97M-V_reaction_free_energy_at_1_bar_kJ_mol": {"100 °C": -15.2, "200 °C": -18.8, "300 °C": -22.4, "400 °C": -26.1}, "paths": [{"whole_spin": "singlet", "tries": 64, "path": "The lowest found. A lower one may exist.", "stages": [{"no_barrier": "On the potential the free reactants can fall together into an intermediate with both the old and the new bonds with no barrier. ωB97X-D3(BJ) single points at 21 places on that approach, from +2 to -92 kJ/mol over those molecules in their lowest spins, show none over 4 kJ/mol, though one between two of them wouldn't show, and that functional and basis tend to bind more than ωB97M-V does."}, {"no_barrier": "On the potential the free products can fall together into an intermediate with both the old and the new bonds with no barrier. ωB97X-D3(BJ) single points at 23 places on that approach, from +2 to -88 kJ/mol over those molecules in their lowest spins, show none over 4 kJ/mol, though one between two of them wouldn't show, and that functional and basis tend to bind more than ωB97M-V does."}], "lowest_complexes_found": [{"what": "the products' complex", "enthalpy_over_the_free_reactants_at_298_K_kJ_mol": {"ωB97M-V": -118.8, "PW6B95-D3(BJ)": -132.7, "PBE0-D3(BJ)": -141.9, "r²SCAN-D4": -134.8, "range": "23.1 kJ/mol, 17% of their mean size", "signs": "agree"}, "entropy_at_298_K_J_mol_K": -158.1, "parting": ["B–C 2.99 Å, order 0.00", "B–H 1.31 Å, order 0.49"], "forming": ["B–H 1.34 Å, order 0.45", "B–C 1.58 Å, order 1.20"], "other_bonds_between_the_two": ["B–B 1.80 Å, order 0.33", "B–H 1.34 Å, order 0.45"], "charge_on_the_first_reactants_atoms_e": -0.06}, {"what": "an intermediate with both the old and the new bonds", "enthalpy_over_the_free_reactants_at_298_K_kJ_mol": {"ωB97M-V": -72.5, "PW6B95-D3(BJ)": -84.6, "PBE0-D3(BJ)": -95.2, "r²SCAN-D4": -87.5, "range": "22.7 kJ/mol, 27% of their mean size", "signs": "agree"}, "entropy_at_298_K_J_mol_K": -161.4, "parting": ["B–C 1.81 Å, order 0.58", "B–H 1.29 Å, order 0.50"], "forming": ["B–H 1.34 Å, order 0.44", "B–C 1.72 Å, order 0.65"], "other_bonds_between_the_two": ["B–B 1.80 Å, order 0.34"], "charge_on_the_first_reactants_atoms_e": 0.1}]}], "rates": {"no_saddle": "The methods enter only by the reaction's free energy, so their agreement says nothing of the rate's error.", "°C": [100, 200, 300, 400], "log10_rate_constant_cm3_per_molecule_and_s": {"hard spheres": [-9.2, -9.1, -9.1, -9.1]}, "ωB97M-V_log10_chance_per_collision": [0.0, 0.0, 0.0, 0.0], "ωB97M-V_limited_at_300_°C_by": "the reactants' meeting, so this is only a ceiling, and the need to line up can make the real rate far lower"}, "run_times": ["search over shapes, conformers and spins, with the learned potential OrbMol-v2, 4 runs (4 to 13 atoms): 12 to 24 s each on 4 vCPUs (AMD EPYC, Intel Xeon).", "ωB97X-D3(BJ) relaxations and vibrations, and single points in four functionals, in PySCF, 4 runs (4 to 13 atoms): 14 to 238 s each on 4 vCPUs (AMD EPYC, Intel Xeon).", "search for a reaction's path, with the learned potential OrbMol-v2 (17 atoms): 486 s on 16 vCPUs (AMD EPYC).", "ωB97X-D3(BJ) single points along a path, in PySCF, 2 runs (17 atoms): 71 to 140 s each on 8 vCPUs (AMD EPYC, Intel Xeon).", "ωB97X-D3(BJ) relaxation of a complex, its vibrations, and single points in four functionals, in PySCF, 2 runs (17 atoms): 302 to 317 s each on 8 vCPUs (AMD EPYC, Intel Xeon).", "CCSD(T) in a triple-zeta basis, and MP2 in that and a quadruple-zeta one, in PySCF (13 atoms): 343 s on 8 vCPUs (AMD EPYC).", "CCSD(T) in a triple-zeta basis, and MP2 in that and a quadruple-zeta one, in PySCF, 3 runs (4 to 10 atoms): 5 to 131 s each on 4 vCPUs (AMD EPYC)."]}